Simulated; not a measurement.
{"formula": "WSe6AtCl6", "space_group": "P-1", "property": "Bader charges", "method": {"name": "r²SCAN+rVV10, with Bader's analysis of the density", "program": "our DFT code", "known_error": "In our tests on over 100 crystals, our DFT code's and VASP's mean charges of an element differed by 0.01 e in the median, and by about 0.3 e at most, in perchlorates, where our DFT code's match a calculation with all the electrons."}, "notes": ["Sites are numbered by element in the order of the structure's list, and are given only where an element's atoms differ by 0.05 e or more.", "A Bader charge is not an oxidation state: in a salt it's usually smaller, and in an alloy it also counts how the atoms share the space.", "Our own script averages the atoms' charges, and gives any maximum of the density on a bond between two like atoms of a non-metal or metalloid to those atoms.", "The values leave out spin–orbit coupling.", "The remaining notes are on the crystal's structure and ground state.", "Nearly all the compounds of At from which the hull is built are copies of like elements' compounds, so a missing competing phase is likelier than usual.", "Spin–orbit coupling, left out unless a result names it, is strong in At. In our r²SCAN tests it raised four astatides' formation energies by 0.2 eV per At atom, lowered KAtF₄'s by as much, and narrowed the astatides' gaps by up to 0.9 eV.", "Without a U, the gap in r²SCAN+rVV10 of a compound with moments on an open d shell can be several times too narrow.", "The magnetic orders were compared without spin–orbit coupling, which is strong on W, and can change which is lowest.", "r²SCAN+rVV10 can choose the wrong magnetic order, or give one to a crystal that really has none."], "caution": "The crystal's structure or ground state is in some doubt; see the notes after the results.", "structure": {"cell": {"a": 6.729, "b": 7.36, "c": 7.989, "alpha": 92.31, "beta": 98.04, "gamma": 95.32}, "sites": [["W", "1a", 0, 0, 0], ["Se", "2i", 0.3577, 0.7249, 0.6244], ["Se", "2i", 0.4346, 0.4835, 0.2264], ["Se", "2i", 0.4746, 0.243, 0.6218], ["At", "1g", 0, 0.5, 0.5], ["Cl", "2i", 0.0831, 0.0121, 0.2937], ["Cl", "2i", 0.1246, 0.7169, 0.9825], ["Cl", "2i", 0.3185, 0.1429, 0.9738]], "relaxed_in": "r²SCAN+rVV10", "starting_structure": "a guess, made by putting other elements into another crystal's structure, with its cell estimated from like compounds, by learned potentials and a fit to DFT's volumes"}, "values": {"mean_charges_e": {"W": 2.3, "Se": 0.09, "At": 0.29, "Cl": -0.52}, "charges_of_unlike_sites_e": {"Se1": 0.05, "Se2": 0.14, "Se3": 0.08}, "mean_basin_volumes_Å3": {"W": 11.6, "Se": 27.1, "At": 43.5, "Cl": 28.6}}, "ground_state": {"method": "r²SCAN+rVV10", "program": "our DFT code", "energy_above_hull_meV_per_atom": 3, "magnetic_order": "antiferromagnetic", "kind_of_order_is_decided_in_this_method": false}, "notes_on_the_results": {"notes": ["The remaining notes are on the crystal's structure and ground state.", "The magnetic order is undecided, since the lowest states are too close to rank with confidence.", "The gap depends on the order: in r²SCAN+rVV10 and on the same k-points, another state, with a net moment of 1.0 μB per formula unit, has a gap that is 0.08 eV narrower.", "The ground state's band edges weren't searched for again with spin–orbit coupling, so its gap with that may be too wide."]}, "run_times": {"this_property": ["Our DFT code, r²SCAN+rVV10 single point with Bader charges (28 atoms, 60 k-points, spin-polarised): 5.1 min on 16 vCPUs (Intel Xeon)."]}}